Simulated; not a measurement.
{"formula": "Zr8RhPd3", "space_group": "P4/mmm", "property": "Bader charges", "method": {"name": "r²SCAN, with Bader's analysis of the density", "program": "our DFT code", "known_error": "In our tests on over 100 crystals, our DFT code's and VASP's mean charges of an element differed by 0.01 e in the median, and by about 0.3 e at most, in perchlorates, where our DFT code's match a calculation with all the electrons."}, "notes": ["A Bader charge is not an oxidation state: in a salt it's usually smaller, and in an alloy it also counts how the atoms share the space.", "Our own script averages the atoms' charges, and gives any maximum of the density on a bond between two like atoms of a non-metal or metalloid to those atoms.", "Electrons between the atoms, as in an electride, count as an atom's unless the density has a maximum there."], "caution": "Some of these results are doubtful; see the notes after them.", "values": {"mean_charges_e": {"Zr": null, "Rh": -1.7, "Pd": -1.54}, "mean_basin_volumes_Å3": {"Zr": 17.5, "Rh": 23.4, "Pd": 23.4}, "electrons_outside_the_atoms_per_formula_unit": null}, "structure": {"cell": {"a": 3.322, "c": 21.574}, "sites": [["Zr", "2g", 0, 0, 0.1693], ["Zr", "2g", 0, 0, 0.327], ["Zr", "2h", 0.5, 0.5, 0.0752], ["Zr", "2h", 0.5, 0.5, 0.4212], ["Rh", "1a", 0, 0, 0], ["Pd", "1b", 0, 0, 0.5], ["Pd", "2h", 0.5, 0.5, 0.2483]], "relaxed_in": "r²SCAN", "starting_structure": "a guess, made by putting other elements into another crystal's structure, and relaxing or resizing it with learned potentials"}, "ground_state": {"method": "r²SCAN", "program": "our DFT code", "energy_above_hull_meV_per_atom": 3, "magnetic_order": "none"}, "notes_on_the_results": {"notes": ["The density has maxima away from the nuclei, whose 0.91 electrons per formula unit belong to no atom.", "Some are so faint that a small change of the density could remove them. Zr has +0.90 e with them and about +0.79 without, so its charge is not settled."]}, "run_times": {"this_property": ["Our DFT code, r²SCAN single point with Bader charges (12 atoms, 484 k-points): 61 s on 4 vCPUs (AMD EPYC)."]}}